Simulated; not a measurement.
{"formula": "Na2ZnSi2S6", "space_group": "Cc", "property": "band gap", "method": {"name": "HSE06, without phonons or spin–orbit coupling, but for the values that name the coupling", "program": "dft", "known_error": "In our tests on crystals other than halides to which it gave 4 to 6 eV, HSE06 missed 14 measured band gaps by 0.4 eV on average, nearly always too narrow, and 28 edges of absorption by as much, either way."}, "notes": ["HSE06's band edges were sought on its k-mesh, at points where the ground state's bands lie at or near their edges, and where its own levels pointed to a narrower gap. So a place that symmetry doesn't fix is usually taken from those bands, and is only rough.", "Coordinates of k are in the reciprocal axes of the conventional cell."], "structure": {"cell": {"a": 7.268, "b": 12.15, "c": 11.339, "beta": 100.98}, "sites": [["Na", "4a", 0, 0.0073, 0], ["Na", "4a", 0.1123, 0.3, 0.6345], ["Zn", "4a", 0.1676, 0.2439, 0.2922], ["Si", "4a", 0.0407, 0.3599, 0.0178], ["Si", "4a", 0.3714, 0.0236, 0.7666], ["S", "4a", 0.1158, 0.054, 0.2745], ["S", "4a", 0.1165, 0.4316, 0.8584], ["S", "4a", 0.2905, 0.3304, 0.1389], ["S", "4a", 0.3654, 0.2778, 0.4775], ["S", "4a", 0.3745, 0.1883, 0.8167], ["S", "4a", 0.3967, -0.0005, 0.0802]], "relaxed_in": "r²SCAN", "starting_structure": "a guess, made by putting other elements into another crystal's structure, and relaxing or resizing it with learned potentials"}, "values": {"band_gap_eV": 4.33, "gap_type": "indirect", "valence_top_at": "Γ", "conduction_bottom_at": "near k = (0.16, 0, −0.28)", "least_direct_gap_eV": 4.39, "least_direct_gap_at": "near k = (0.15, 0, −0.19)", "band_gap_with_spin_orbit_eV": 4.33}, "ground_state": {"method": "r²SCAN", "program": "dft", "energy_above_hull_meV_per_atom": 3, "band_gap_eV": 3.67, "magnetic_order": "none"}, "notes_on_the_results": {"notes": ["At their nearest, the two edges' k-points lie 0.19 Å⁻¹ apart.", "Spin–orbit coupling doesn't change the gap in r²SCAN on this structure, and so is taken not to change HSE06's."]}, "run_times": {"this_property": ["HSE06 single point with band energies (22 atoms, 12 k-points, bands at 6 k-points): 36 s on 16 vCPUs (AMD EPYC).", "r²SCAN+SOC single point with band energies (22 atoms, 24 k-points, with a search for the band edges over many further k-points): 2.2 min on 16 vCPUs (Intel Xeon).", "Together these used 46 vCPU-minutes.", "Of these, the runs added for a study of the band edges with spin–orbit coupling (methods run: r²SCAN+SOC) used 36 vCPU-minutes.", "A calculation may also rest on runs that weren't added for it."]}}